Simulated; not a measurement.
{"series": "Paramagnetic pairs with F on a site of C in 4H-SiC, at the charge +1", "what_changes": "its partner (a small v is a vacancy)", "about": "These values are gathered from the members' own records, and the series may have further members that aren't given here. A pair of members is compared in the methods that have both. The methods disagree on it if two put it in opposite orders, each by more than any stated margin, and it's otherwise too close to tell if one is within that margin. Signs are counted likewise. A percentage is null where the mean size is within the margin. Agreement between methods doesn't show that they're right.", "quantities": [{"quantity": "the principal hyperfine coupling of ¹³C, for the shell and along the axis where it's largest in HSE06, in MHz", "methods_and_checks": ["These are calculated by DFT in VASP, in HSE06, a dielectric-dependent PBE0, r²SCAN and PBEsol, all at HSE06's static structure, with no spin–orbit coupling. Even in the hybrids, a small isotropic part can be off by tens of per cent or more for that reason, as each record's tests on radicals show. Each cell has one k-point. For the same spin density a coupling goes as 1/S. Against measured couplings, HSE06's median error in size was 7% for nuclei other than transition-metal guests' own, which passed our check, and 39% for those, which missed it: d³ and d⁵ ions were too small, and the d⁷ and d⁸ ions of Co, Ni and Cu too large."], "members": [{"member": "Al_Si, S = 1/2", "note": "on the hexagonal site of Si and the quasi-cubic site of C; never the lowest charge. In PBEsol this coupling differs between the one k-point and a mesh by 11% of the larger.", "HSE06": 11.9, "DD-PBE0": 11.3, "r²SCAN": 15.3, "PBEsol": 9.59}, {"member": "As_Si, S = 1/2", "note": "on the hexagonal site of Si and the quasi-cubic site of C", "HSE06": 49.2, "DD-PBE0": 49.6, "r²SCAN": 57.6, "PBEsol": 50.5}, {"member": "B_C, S = 1/2", "note": "on the quasi-cubic site of C and the quasi-cubic site of C; never the lowest charge", "HSE06": 14.6, "DD-PBE0": 13.5, "r²SCAN": 18.6, "PBEsol": 10.7}, {"member": "B_Si, S = 1/2", "note": "on the hexagonal site of Si and the quasi-cubic site of C; never the lowest charge", "HSE06": 20.6, "DD-PBE0": 20.5, "r²SCAN": 21.8, "PBEsol": 20.2}, {"member": "F_i, S = 1/2", "note": "on the quasi-cubic site of C; its spin is spread widely. In PBEsol this coupling differs between the one k-point and a mesh by 13% of the larger.", "HSE06": 18.8, "DD-PBE0": 18.5, "r²SCAN": 19.5, "PBEsol": 18.1}, {"member": "Ga_Si, S = 1/2", "note": "on the hexagonal site of Si and the quasi-cubic site of C; never the lowest charge", "HSE06": 18.5, "DD-PBE0": 18.5, "r²SCAN": 19.8, "PBEsol": 18.5}, {"member": "N_C, S = 1/2", "note": "on the hexagonal site of C and the quasi-cubic site of C; never the lowest charge", "HSE06": 41.3, "DD-PBE0": 39.3, "r²SCAN": 46.7, "PBEsol": 35.0}, {"member": "N_i, S = 1/2", "note": "on the hexagonal site of C; perhaps not the lowest state", "HSE06": 51.5, "DD-PBE0": 50.3, "r²SCAN": 56.9, "PBEsol": 45.6}, {"member": "P_C, S = 1/2", "note": "on the quasi-cubic site of C and the quasi-cubic site of C", "HSE06": 48.0, "DD-PBE0": 46.0, "r²SCAN": 54.1, "PBEsol": 41.2}, {"member": "P_Si, S = 1/2", "note": "on the hexagonal site of Si and the quasi-cubic site of C. In PBEsol this coupling differs between the one k-point and a mesh by 12% of the larger.", "HSE06": 35.3, "DD-PBE0": 36.4, "r²SCAN": 40.9, "PBEsol": 39.7}, {"member": "Sc_Si, S = 1/2", "note": "on the hexagonal site of C and the quasi-cubic site of Si", "HSE06": 43.0, "DD-PBE0": 40.2, "r²SCAN": 49.9, "PBEsol": 32.9}, {"member": "V_Si, S = 3/2", "note": "on the hexagonal site of C and the quasi-cubic site of Si; another state is close; never the lowest charge", "HSE06": -11.5, "DD-PBE0": -10.8, "r²SCAN": -10.1, "PBEsol": -10.0}, {"member": "v_Si, S = 1", "note": "on the hexagonal site of Si and the quasi-cubic site of C", "HSE06": 115.0, "DD-PBE0": 108.0, "r²SCAN": 132.0, "PBEsol": 95.6}], "agreement": {"margin": 1.0, "all methods": {"on_each_member's_sign": {"agree": 13, "disagree": 0}, "on_each_pair's_order": {"agree": 72, "disagree": 4, "too_close_to_tell": 2}}, "DD-PBE0 against HSE06": {"on_each_member's_sign": {"agree": 13, "disagree": 0}, "on_each_pair's_order": {"agree": 75, "disagree": 0, "too_close_to_tell": 3}, "mean_difference": -1.15, "mean_absolute_difference_as_percent_of_the_mean_size": 4.0, "mean_absolute_difference_in_changes_between_members_as_percent_of_their_mean_size": 6.8}, "r²SCAN against HSE06": {"on_each_member's_sign": {"agree": 13, "disagree": 0}, "on_each_pair's_order": {"agree": 75, "disagree": 0, "too_close_to_tell": 3}, "mean_difference": 5.14, "mean_absolute_difference_as_percent_of_the_mean_size": 13.9, "mean_absolute_difference_in_changes_between_members_as_percent_of_their_mean_size": 14.1}, "PBEsol against HSE06": {"on_each_member's_sign": {"agree": 13, "disagree": 0}, "on_each_pair's_order": {"agree": 73, "disagree": 4, "too_close_to_tell": 1}, "mean_difference": -3.74, "mean_absolute_difference_as_percent_of_the_mean_size": 13.1, "mean_absolute_difference_in_changes_between_members_as_percent_of_their_mean_size": 21.3}}}, {"quantity": "the principal hyperfine coupling of ²⁹Si, for the shell and along the axis where it's largest in HSE06, in MHz", "methods_and_checks": ["These are calculated by DFT in VASP, in HSE06, a dielectric-dependent PBE0, r²SCAN and PBEsol, all at HSE06's static structure, with no spin–orbit coupling. Even in the hybrids, a small isotropic part can be off by tens of per cent or more for that reason, as each record's tests on radicals show. Each cell has one k-point. For the same spin density a coupling goes as 1/S. Against measured couplings, HSE06's median error in size was 7% for nuclei other than transition-metal guests' own, which passed our check, and 39% for those, which missed it: d³ and d⁵ ions were too small, and the d⁷ and d⁸ ions of Co, Ni and Cu too large."], "members": [{"member": "Al_Si, S = 1/2", "note": "on the hexagonal site of Si and the quasi-cubic site of C; never the lowest charge", "HSE06": -173.0, "DD-PBE0": -167.0, "r²SCAN": -222.0, "PBEsol": -150.0}, {"member": "As_Si, S = 1/2", "note": "on the hexagonal site of Si and the quasi-cubic site of C", "HSE06": -529.0, "DD-PBE0": -491.0, "r²SCAN": -573.0, "PBEsol": -402.0}, {"member": "B_C, S = 1/2", "note": "on the quasi-cubic site of C and the quasi-cubic site of C; never the lowest charge", "HSE06": -257.0, "DD-PBE0": -241.0, "r²SCAN": -305.0, "PBEsol": -206.0}, {"member": "B_Si, S = 1/2", "note": "on the hexagonal site of Si and the quasi-cubic site of C; never the lowest charge", "HSE06": -384.0, "DD-PBE0": -354.0, "r²SCAN": -442.0, "PBEsol": -291.0}, {"member": "F_i, S = 1/2", "note": "on the quasi-cubic site of C; its spin is spread widely", "HSE06": -132.0, "DD-PBE0": -130.0, "r²SCAN": -131.0, "PBEsol": -121.0}, {"member": "Ga_Si, S = 1/2", "note": "on the hexagonal site of Si and the quasi-cubic site of C; never the lowest charge", "HSE06": -364.0, "DD-PBE0": -338.0, "r²SCAN": -421.0, "PBEsol": -280.0}, {"member": "N_C, S = 1/2", "note": "on the hexagonal site of C and the quasi-cubic site of C; never the lowest charge", "HSE06": -515.0, "DD-PBE0": -483.0, "r²SCAN": -552.0, "PBEsol": -405.0}, {"member": "N_i, S = 1/2", "note": "on the hexagonal site of C; perhaps not the lowest state", "HSE06": 22.7, "DD-PBE0": 19.3, "r²SCAN": 21.1, "PBEsol": 11.9}, {"member": "P_C, S = 1/2", "note": "on the quasi-cubic site of C and the quasi-cubic site of C", "HSE06": -494.0, "DD-PBE0": -463.0, "r²SCAN": -534.0, "PBEsol": -389.0}, {"member": "P_Si, S = 1/2", "note": "on the hexagonal site of Si and the quasi-cubic site of C", "HSE06": -541.0, "DD-PBE0": -502.0, "r²SCAN": -584.0, "PBEsol": -408.0}, {"member": "Sc_Si, S = 1/2", "note": "on the hexagonal site of C and the quasi-cubic site of Si", "HSE06": -316.0, "DD-PBE0": -297.0, "r²SCAN": -366.0, "PBEsol": -257.0}, {"member": "V_Si, S = 3/2", "note": "on the hexagonal site of C and the quasi-cubic site of Si; another state is close; never the lowest charge", "HSE06": -123.0, "DD-PBE0": -116.0, "r²SCAN": -142.0, "PBEsol": -98.2}, {"member": "v_Si, S = 1", "note": "on the hexagonal site of Si and the quasi-cubic site of C", "HSE06": 13.1, "DD-PBE0": 11.9, "r²SCAN": 12.8, "PBEsol": 9.75}], "agreement": {"margin": 1.0, "all methods": {"on_each_member's_sign": {"agree": 13, "disagree": 0}, "on_each_pair's_order": {"agree": 76, "disagree": 2}}, "DD-PBE0 against HSE06": {"on_each_member's_sign": {"agree": 13, "disagree": 0}, "on_each_pair's_order": {"agree": 78, "disagree": 0}, "mean_difference": 18.6, "mean_absolute_difference_as_percent_of_the_mean_size": 6.5, "mean_absolute_difference_in_changes_between_members_as_percent_of_their_mean_size": 7.6}, "r²SCAN against HSE06": {"on_each_member's_sign": {"agree": 13, "disagree": 0}, "on_each_pair's_order": {"agree": 77, "disagree": 1}, "mean_difference": -34.3, "mean_absolute_difference_as_percent_of_the_mean_size": 11.6, "mean_absolute_difference_in_changes_between_members_as_percent_of_their_mean_size": 10.2}, "PBEsol against HSE06": {"on_each_member's_sign": {"agree": 13, "disagree": 0}, "on_each_pair's_order": {"agree": 77, "disagree": 1}, "mean_difference": 62.0, "mean_absolute_difference_as_percent_of_the_mean_size": 21.6, "mean_absolute_difference_in_changes_between_members_as_percent_of_their_mean_size": 25.1}}}]}